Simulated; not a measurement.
{"material": "perovskite KTaO₃ with 2 Na for K in 8 formula units, with its cations in a quasi-random order, stress-free", "wanted": "its energy against competing phases", "series": ["perovskite KTaO₃ with n times 1 Na for K, with its cations in a quasi-random order, stress-free: the share changes"], "method": "Plane-wave PAW DFT in VASP 6.6.1 (a patched build, r10), at 0 K and without spin, in a neutral periodic cell, K₆Na₂Ta₈O₂₄. It has a cutoff of 600 eV, mostly the GW potentials, a correction for Pulay stress, and 8 k-points, moved a quarter of a step off Γ. Its cations' order is the one in that cell whose pair correlations are nearest to a random alloy's. The learned potential PET-MAD searched for distortions from 34 shaken starts, and PBEsol relaxed its lowest minimum. As the cell repeats, its added Na atoms form endless rows of sites under 4 Å apart. Each functional relaxed the atoms and the lattice itself, and went on downhill wherever a vibration at Γ was unstable, alone or with a strain, whose stiffness was taken from the learned potential. So only distortions with this cell's period were tried. Each other phase has its own search and relaxations, in a cell and on a k-mesh of its own. HSE06's energies are for the r²SCAN+rVV10 structures, as PBEsol's on a fine k-mesh plus the hybrid's change from it on a coarse one.", "definitions": "A formula unit is that of the undoped host, KTaO₃, with its share of any added or missing atoms. Energies have no zero-point or thermal part, and no surfaces. A cell's framework is the bonds of the cations on Ta's sites, up to 1.3 times each one's mean length. The cell counts as its phase while it keeps most of the ideal framework's bonds, gains few others, and keeps roughly its shape, so it may be tilted, distorted, or rebuilt around a dopant. Coordinations are Hoppe's effective ones. Other compounds of these elements, which weren't tried, may lie lower.", "known_errors": ["These energies have no check against measurements for such oxides.", "In four cases, finer k-meshes moved these energies by up to 1.5 meV per formula unit (6% of that difference), and HSE06's by up to 4 meV (1% of that one).", "A doped cell is one arrangement, and not an average over them. So the arrangement, and the cell's shape, can decide the sign of a change, and of a trend with the share.", "The learned potential slightly favours polar forms. Of the first 135 cells that were searched again from another seed, two ended lower, by 1 and 4 meV per formula unit. "], "a_formula_unit_could_split_into": {"perovskite KTaO₃": 0.75, "perovskite NaTaO₃": 0.25}, "its energy over the compounds into which it could split, in meV per formula unit": {"r²SCAN+rVV10": 42.2, "PBEsol": 22.9, "LDA": 40.5, "HSE06": 17.5, "methods_agree_on_the_sign": "yes"}, "each_phase_in_r²SCAN+rVV10": {"perovskite": {"space_group": "P4/mmm", "a_b_c_A": [3.971, 3.971, 3.971], "volume_per_formula_unit_A3": 62.61, "mean_bond_A_and_coordination": {"Na": [2.786, 12.0], "K": [2.815, 12.0], "Ta": [1.985, 6.0]}, "framework's_bonds": {"ideal": 48, "lost": 0, "new": 0}, "largest_shift_from_an_ideal_site_A": 0.03, "HSE06_gap_eV": 3.63}, "perovskite KTaO₃": {"space_group": "Pm-3m", "a_b_c_A": [3.982, 3.982, 3.982], "volume_per_formula_unit_A3": 63.14, "mean_bond_A_and_coordination": {"K": [2.816, 12.0], "Ta": [1.991, 6.0]}, "framework's_bonds": {"ideal": 24, "lost": 0, "new": 0}, "largest_shift_from_an_ideal_site_A": 0.0, "HSE06_gap_eV": 3.58}, "perovskite NaTaO₃": {"space_group": "Pnma", "a_b_c_A": [3.866, 3.866, 3.871], "volume_per_formula_unit_A3": 57.84, "mean_bond_A_and_coordination": {"Na": [2.517, 7.7], "Ta": [1.979, 6.0]}, "framework's_bonds": {"ideal": 24, "lost": 0, "new": 0}, "largest_shift_from_an_ideal_site_A": 0.43, "HSE06_gap_eV": 4.28}}, "run_times": ["a search with the learned potential PET-MAD, 3 runs (20 to 40 atoms): 94 to 336 s each on 16 vCPUs (AMD EPYC).", "PBEsol relaxation in VASP, 2 runs (40 atoms): 113 to 900 s each on 32 vCPUs (AMD EPYC, Intel Xeon).", "PBEsol forces on displaced atoms in VASP (40 atoms): 1,632 s on 32 vCPUs (AMD EPYC).", "r²SCAN+rVV10 relaxation in VASP (40 atoms): 1,558 s on 32 vCPUs (AMD EPYC).", "PBEsol permittivity and Born charges by perturbation theory in VASP, 2 runs (40 atoms): 1,435 to 2,231 s each on 32 vCPUs (AMD EPYC, Intel Xeon).", "r²SCAN+rVV10 forces on displaced atoms in VASP, 2 runs (40 atoms): 958 to 1,091 s each on 32 vCPUs (AMD EPYC, Intel Xeon).", "r²SCAN+rVV10 forces on a crystal that slides across the grid in VASP, 3 runs (20 to 40 atoms): 260 to 1,061 s each on 16 vCPUs (AMD EPYC).", "r²SCAN+rVV10 relaxation under constant forces in VASP, 3 runs (40 atoms): 1,325 to 1,586 s each on 32 vCPUs (AMD EPYC).", "r²SCAN+rVV10 levels on a fine mesh in VASP (40 atoms): 539 s on 32 vCPUs (Intel Xeon).", "PBEsol relaxation under constant forces in VASP (40 atoms): 314 s on 32 vCPUs (AMD EPYC).", "PBEsol levels on a fine mesh in VASP, 2 runs (40 atoms): 539 to 562 s each on 32 vCPUs (AMD EPYC).", "LDA relaxation in VASP (40 atoms): 569 s on 32 vCPUs (AMD EPYC).", "LDA forces on displaced atoms in VASP (40 atoms): 693 s on 32 vCPUs (AMD EPYC).", "LDA permittivity and Born charges by perturbation theory in VASP (40 atoms): 1,004 s on 32 vCPUs (AMD EPYC).", "LDA relaxation under constant forces in VASP (40 atoms): 349 s on 32 vCPUs (AMD EPYC).", "LDA levels on a fine mesh in VASP (40 atoms): 354 s on 32 vCPUs (Intel Xeon).", "HSE06 single point in VASP, 3 runs (20 to 40 atoms): 420 to 2,926 s each on 32 vCPUs (AMD EPYC).", "dielectric-dependent hybrid single point in VASP (40 atoms): 961 s on 32 vCPUs (AMD EPYC).", "PBEsol relaxation in VASP, 5 runs (20 atoms): 74 to 516 s each on 16 vCPUs (AMD EPYC, Intel Xeon).", "PBEsol forces on displaced atoms in VASP, 3 runs (20 atoms): 404 to 520 s each on 16 vCPUs (AMD EPYC, Intel Xeon).", "r²SCAN+rVV10 relaxation in VASP, 2 runs (20 atoms): 527 to 1,005 s each on 16 vCPUs (AMD EPYC, Intel Xeon).", "PBEsol permittivity and Born charges by perturbation theory in VASP, 2 runs (20 atoms): 509 to 524 s each on 16 vCPUs (AMD EPYC).", "r²SCAN+rVV10 forces on displaced atoms in VASP, 5 runs (20 atoms): 503 to 849 s each on 16 vCPUs (AMD EPYC, Intel Xeon).", "LDA relaxation in VASP, 2 runs (20 atoms): 160 to 279 s each on 16 vCPUs (AMD EPYC).", "LDA forces on displaced atoms in VASP, 3 runs (20 atoms): 144 to 421 s each on 16 vCPUs (AMD EPYC).", "PBEsol levels on a fine mesh in VASP, 2 runs (20 atoms): 158 to 189 s each on 16 vCPUs (AMD EPYC)."]}